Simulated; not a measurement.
{"material": "amorphous Al₇₄Si₁₉Ti₇ oxide", "family": "silicate, aluminate and oxynitride glasses", "design": {"Al": 74, "Mg": 0, "Sr": 0, "La": 0, "Y": 0, "Sc": 0, "Ta": 0, "Ti": 7, "nitrogen": 0}, "nominal_atomic_percent": {"Al": 28.14, "Si": 7.22, "Ti": 2.66, "O": 61.98}, "method": "One small cell of this glass, which a learned potential quenched from the melt. r²SCAN in the DFT code relaxed the atoms without spin, in a cell whose volume the potential had set, and HSE06 was run on the result. A gap lies between a cell's highest filled and lowest empty levels at Γ, so tail and defect states count. The formation energy is from the elements' crystals and O₂ and N₂ molecules, with no correction. The quench is many orders of magnitude faster than any real melt's, and the glass has no hydrogen or pores, so a deposited film may be denser or lighter. This composition may crystallise or unmix when it is really melted.", "check_against_measurements": "None of these values has been checked against measurements.", "atoms_in_the_cell": {"Al": 22, "O": 49, "Si": 6, "Ti": 2}, "shows_crystalline_order": false, "formation_energy_ev_per_atom": -3.06, "r2scan_gap_ev": 2.752, "hse06_gap_ev": 4.097, "relaxation": {"converged": true, "steps": 5, "energy_change_ev": -0.115, "largest_force_left_ev_per_angstrom": 0.06}, "structure_from_the_learned_potential": {"cubic_cell_side_angstrom": 9.882, "positions_angstrom": {"Al": [[7.336, 5.292, 4.811], [9.137, 1.312, 1.145], [3.062, 6.708, 5.257], [8.246, 7.365, 7.479], [9.292, 8.01, 0.546], [4.407, 1.896, 2.436], [7.101, 9.335, 5.184], [2.321, 2.846, 5.619], [1.16, 5.349, 7.446], [9.821, 3.562, 3.541], [8.337, 1.545, 4.284], [5.914, 8.589, 8.209], [6.518, 6.131, 0.239], [1.717, 5.739, 0.222], [9.787, 6.987, 5.338], [8.811, 4.521, 8.898], [4.751, 4.419, 4.975], [0.026, 9.017, 3.2], [9.771, 2.558, 6.812], [4.293, 2.18, 7.57], [6.989, 2.709, 6.712], [9.42, 6.035, 2.375]], "O": [[3.04, 8.65, 5.448], [6.994, 8.662, 6.78], [3.225, 5.277, 4.215], [0.736, 4.39, 9.354], [7.011, 1.305, 5.477], [2.885, 4.73, 1.013], [0.684, 1.775, 0.292], [1.416, 6.302, 5.907], [5.971, 0.006, 9.298], [7.56, 4.725, 0.114], [3.882, 7.625, 3.523], [9.838, 7.298, 3.631], [1.636, 3.172, 4.061], [0.748, 4.685, 2.358], [4.167, 5.915, 6.426], [3.087, 2.509, 8.748], [6.443, 4.007, 5.647], [2.491, 6.019, 8.466], [9.274, 8.603, 8.79], [8.565, 4.907, 3.623], [6.33, 8.392, 3.937], [8.673, 9.717, 4.273], [4.339, 7.889, 8.036], [1.251, 3.682, 6.797], [8.419, 3.37, 7.576], [1.828, 9.23, 7.78], [8.972, 2.144, 2.733], [4.485, 3.347, 3.461], [7.86, 1.695, 0.091], [9.235, 2.757, 5.138], [7.025, 7.276, 8.798], [9.362, 9.466, 1.582], [5.796, 5.855, 4.133], [4.192, 0.445, 3.414], [5.654, 6.838, 1.665], [9.418, 5.971, 7.959], [3.963, 3.198, 6.135], [0.835, 7.013, 0.953], [5.07, 5.549, 9.078], [5.424, 1.951, 1.05], [2.802, 2.364, 1.825], [5.966, 2.341, 8.164], [9.622, 8.351, 6.421], [1.715, 9.334, 3.304], [8.184, 6.416, 5.822], [4.255, 0.496, 7.102], [2.062, 1.154, 5.895], [9.594, 0.958, 7.35], [8.249, 6.881, 1.364]], "Si": [[4.128, 6.305, 8.057], [5.512, 7.211, 3.199], [6.312, 1.507, 9.682], [3.208, 9.141, 3.786], [0.216, 9.365, 7.612], [2.834, 9.821, 6.645]], "Ti": [[2.025, 2.911, 0.21], [2.75, 4.146, 2.801]]}}, "structure_relaxed_by_dft": {"cubic_cell_side_angstrom": 9.882, "positions_angstrom": {"Al": [[7.336, 5.298, 4.793], [9.162, 1.316, 1.14], [3.074, 6.7, 5.246], [8.222, 7.368, 7.478], [9.268, 8.01, 0.552], [4.405, 1.896, 2.427], [7.09, 9.318, 5.174], [2.334, 2.845, 5.601], [1.159, 5.348, 7.452], [9.811, 3.574, 3.534], [8.382, 1.52, 4.308], [5.918, 8.591, 8.225], [6.511, 6.106, 0.251], [1.721, 5.754, 0.221], [9.782, 6.983, 5.334], [8.812, 4.526, 8.908], [4.75, 4.418, 4.962], [0.041, 9.004, 3.192], [9.782, 2.555, 6.815], [4.294, 2.189, 7.596], [6.994, 2.711, 6.711], [9.427, 6.032, 2.34]], "O": [[3.04, 8.656, 5.46], [6.986, 8.666, 6.778], [3.236, 5.26, 4.223], [0.744, 4.388, 9.346], [7.012, 1.306, 5.452], [2.883, 4.768, 1.046], [0.708, 1.769, 0.275], [1.417, 6.291, 5.896], [5.994, 9.874, 9.331], [7.569, 4.713, 0.13], [3.867, 7.633, 3.529], [9.87, 7.287, 3.622], [1.617, 3.197, 4.064], [0.726, 4.644, 2.314], [4.163, 5.923, 6.436], [3.084, 2.502, 8.767], [6.448, 4.017, 5.645], [2.487, 6.038, 8.466], [9.264, 8.608, 8.792], [8.567, 4.917, 3.609], [6.327, 8.395, 3.909], [8.684, 9.691, 4.285], [4.343, 7.894, 8.067], [1.263, 3.675, 6.792], [8.426, 3.364, 7.578], [1.819, 9.253, 7.773], [8.979, 2.123, 2.745], [4.481, 3.337, 3.465], [7.889, 1.699, 0.083], [9.228, 2.769, 5.146], [7.01, 7.255, 8.797], [9.364, 9.47, 1.584], [5.792, 5.86, 4.122], [4.199, 0.454, 3.427], [5.604, 6.829, 1.649], [9.41, 5.968, 7.945], [3.971, 3.189, 6.139], [0.794, 6.99, 0.957], [5.07, 5.522, 9.068], [5.449, 1.952, 1.065], [2.807, 2.41, 1.842], [5.973, 2.337, 8.164], [9.622, 8.339, 6.427], [1.722, 9.361, 3.309], [8.169, 6.431, 5.805], [4.254, 0.514, 7.093], [2.047, 1.159, 5.89], [9.577, 0.948, 7.343], [8.216, 6.898, 1.381]], "Si": [[4.132, 6.306, 8.07], [5.499, 7.21, 3.179], [6.339, 1.495, 9.695], [3.212, 9.154, 3.799], [0.21, 9.361, 7.614], [2.83, 9.838, 6.651]], "Ti": [[2.021, 2.926, 0.208], [2.745, 4.135, 2.788]]}}, "run_times": ["a learned potential's quench at 7 K/ps in LAMMPS, 4 melts to a run, 4 runs (397 to 400 atoms): 2,873 to 3,052 s each on 4 vCPUs (Intel Xeon).", "a learned potential's quench of 6 small cells in LAMMPS (79 atoms): 176 s on 4 vCPUs (AMD EPYC).", "r²SCAN relaxation, 6 runs (76 to 79 atoms): 17 to 47 s each on 16 vCPUs (AMD EPYC, Intel Xeon).", "r²SCAN single point, 6 runs (76 to 79 atoms): 5 to 8 s each on 16 vCPUs (AMD EPYC, Intel Xeon).", "HSE06 single point, 6 runs (76 to 79 atoms): 15 to 28 s each on 16 vCPUs (AMD EPYC, Intel Xeon)."]}